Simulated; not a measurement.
{"subject": "Diffusion of Cu in place of Si, with one Si vacancy, along the (103)[010] symmetric tilt boundary of WSi2 (C11b)", "series": ["Vacancies, alone or with a guest, diffusing along the (103)[010] symmetric tilt boundary of WSi2 (C11b), in which the moving element changes", "Diffusion of Cu in place of Si, with one Si vacancy, along grain boundaries of WSi2 (C11b), in which the boundary changes"], "method": "Plane-wave PAW r²SCAN, at a cutoff of 450 eV, with no spin–orbit coupling, zero-point energy, tunnelling or entropy. The periodic cell has 210 sites and one defect, 10.1 Å from its images. Its size is fixed, as are the atoms at its second boundary, 14.2 Å away. The perfect crystal's cell has 81 sites, and meshes that are about as dense. The perfect crystal's lowest form was also relaxed in r²SCAN in a cell of 432 sites. That changes its lowest energy by -0.75 eV in r²SCAN, -0.66 eV in PBEsol and -0.65 eV in RPBE, and the segregation energies count from there. The perfect crystal's barriers are still the smaller cell's. A learned potential proposed the defect's forms and the hops between them, some of several atoms at once, within about 4.5 Å of the boundary. An optimiser of ours then relaxed on r²SCAN's forces the forms that might be lowest, and the forms and saddles of the lowest routes, aiming at 0.03 eV/Å, on 4 k-points and with a Gaussian smearing of 0.25 eV. Those runs had no spin. It passed by those of the host's hops that the potential, corrected by the case's DFT results, put about 0.3 eV or more under their route's top. Hops in which atoms pass from site to site in a ring round the cell, or that take an antisite about half its width from the rest of the defect, were left out. Each relaxed hop was traced from end to end, in steps that move no atom by more than about 1 Å, so a short one may have no points but its ends and its top. No frequencies were calculated. Each energy is a single point on 19 k-points, with a search for lower electronic states, extrapolated from a smearing of 0.15 eV. There the program solves a few k-points and interpolates to the rest, and the search's trials take a coarser mesh. The other methods are such single points on r²SCAN's deciding structures, on 19 k-points, scaled to their own volume of WSi2: PBEsol (360 eV, lengths × 0.9988) and RPBE (360 eV, lengths × 1.011). Lengths, charges and moments are r²SCAN's. A route is a chain of hops that carries Cu on without end, at least partly along the named direction, and its migration barrier is its highest point over that defect's lowest form. A guest and its vacancy or extra atom travel together, within about half the cell's width, so routes on which they part are left out. Of the host's atoms only Si was sent from site to site, so forms and routes with antisites weren't sought, though any that turned up count. They could raise or lower the barrier. Each migration barrier counts from the lowest state in its own cell, so where the boundary binds the mover it can have a higher one than the crystal and still carry more.", "known_errors": "In random cases without a gap, a second search, twice as hard and on another potential, changed the easiest direction's value by 0.03 eV on average (2% of the mean value), and by over 0.1 eV in 4 of 32, and the other direction's by 0.02 eV on average (1% of the mean value), and by over 0.1 eV in 3 of 32. In tests, mostly of metals' grain boundaries, a new search in a cell of about twice the area changed the easiest direction's value by 0.15 eV on average (8% of the mean value), and by over 0.1 eV in 7 of 12, and the other direction's by 0.13 eV on average (6% of the mean value), and by over 0.1 eV in 3 of 11. One ordered boundary or interface at 0 K isn't a real one, which is more disordered and has many routes. In MoSi2 and WSi2 a defect's energy can converge slowly with the cell's size. So a weak binding's sign may differ at a lower coverage. ", "lab_check": "Too few measurements could be compared to pass or fail our migration barriers in conducting compounds. The mean error of r²SCAN was 1.56 eV for 3 loosely measured activation energies of guests in films of TiN (205% of their size, with all of ours too high). Such measurements disagree widely, and a film may have open gaps between its grains.", "clean_boundary": {"method": "r²SCAN", "crystal": "C11b", "disorientation_deg": 78.16, "energy_J_m2": 0.89, "excess_volume_A": 0.03, "work_of_separation_J_m2": 4.23, "roomiest_hole_radius_A": 1.75, "roomiest_hole_radius_in_the_bulk_A": 1.74, "repeat_in_coincidence_cells": 1, "found_by": "A search of 1,704 trials on interatomic potentials, ranked by the learned PET-MAD, varied the grains' slide, the boundary's number of atoms and its repeat, at the crystal's composition. r²SCAN relaxed the lowest candidates, and this is the lowest of those that ended soundly, or the simplest that ties with it."}, "in_the_perfect_crystal": [{"defect": "Cu in place of Si, with one Si vacancy", "searched": {"PET-MAD": {"starts": 42, "forms": 10, "paths": 7}, "r²SCAN": {"forms": 9, "paths": 2}}, "forms": [{"form": "A", "Cu": {"neighbours_A": {"Si": [2.52, 2.52, 2.52, 2.53, 2.59, 3.15, 3.15, 3.19, 3.19], "W": [2.62, 2.67, 2.7, 2.7, 2.7]}, "next_atom_beyond_those_A": 4.13, "Voronoi_volume_A3": 13.2, "from_the_nearest_Si_site_A": 0.05, "Bader_charge_e": -0.16}, "emptiest_Si_site_before_it_was_emptied": {"neighbours_A": {"Si": [2.58, 2.63, 2.63, 2.63, 2.63, 3.21, 3.21, 3.21, 3.21], "W": [2.61, 2.61, 2.61, 2.61, 2.61]}, "next_atom_beyond_those_A": 4.12, "Voronoi_volume_A3": 13.4}, "nearest_atom_to_that_site_now_A": 2.48, "Cu_to_that_A": 4.47, "over_the_lowest_form_eV": {"r²SCAN": 0.0}}, {"form": "B", "Cu": {"neighbours_A": {"Si": [2.51, 2.52, 2.52, 2.53, 2.61, 3.18, 3.18, 3.19, 3.19], "W": [2.63, 2.67, 2.69, 2.7, 2.7]}, "next_atom_beyond_those_A": 4.11, "Voronoi_volume_A3": 13.2, "from_the_nearest_Si_site_A": 0.06, "Bader_charge_e": -0.17}, "emptiest_Si_site_before_it_was_emptied": {"neighbours_A": {"Si": [2.58, 2.63, 2.63, 2.63, 2.63, 3.21, 3.21, 3.21, 3.21], "W": [2.61, 2.61, 2.61, 2.61, 2.61]}, "next_atom_beyond_those_A": 4.12, "Voronoi_volume_A3": 13.4}, "nearest_atom_to_that_site_now_A": 2.45, "Cu_to_that_A": 4.55, "over_the_lowest_form_eV": {"r²SCAN": 0.06}}, {"form": "C", "Cu": {"neighbours_A": {"Si": [2.45, 2.46, 2.56, 2.57], "W": [2.65, 2.68, 2.7, 2.7, 2.76]}, "next_atom_beyond_those_A": 3.07, "Voronoi_volume_A3": 14.6, "from_the_nearest_Si_site_A": 0.1, "Bader_charge_e": -0.13}, "emptiest_Si_site_before_it_was_emptied": {"neighbours_A": {"Si": [2.58, 2.63, 2.63, 2.63, 2.63, 3.21, 3.21, 3.21, 3.21], "W": [2.61, 2.61, 2.61, 2.61, 2.61]}, "next_atom_beyond_those_A": 4.12, "Voronoi_volume_A3": 13.4}, "nearest_atom_to_that_site_now_A": 2.46, "Cu_to_that_A": 2.54, "over_the_lowest_form_eV": {"r²SCAN": 0.06}}, {"form": "D", "Cu": {"neighbours_A": {"Si": [2.51, 2.51, 2.51, 2.52, 2.52, 3.17, 3.17, 3.18, 3.2], "W": [2.65, 2.68, 2.69, 2.69, 2.69]}, "next_atom_beyond_those_A": 4.11, "Voronoi_volume_A3": 13.1, "from_the_nearest_Si_site_A": 0.04, "Bader_charge_e": -0.18}, "emptiest_Si_site_before_it_was_emptied": {"neighbours_A": {"Si": [2.58, 2.63, 2.63, 2.63, 2.63, 3.21, 3.21, 3.21, 3.21], "W": [2.61, 2.61, 2.61, 2.61, 2.61]}, "next_atom_beyond_those_A": 4.12, "Voronoi_volume_A3": 13.4}, "nearest_atom_to_that_site_now_A": 2.44, "Cu_to_that_A": 4.15, "over_the_lowest_form_eV": {"r²SCAN": 0.06}}], "main_hops": [{"hop": 1, "between_forms": ["C", "C"], "atoms_that_move_A": [["Cu", 2.45]], "Cu_at_the_top": {"neighbours_A": {"W": [2.46, 2.46], "Si": [2.47, 2.47, 2.56, 2.56]}, "next_atom_beyond_those_A": 3.17, "Voronoi_volume_A3": 16.2, "Bader_charge_e": -0.02}, "top_over_its_two_ends_eV": {"r²SCAN": [0.51, 0.51]}, "top_over_the_lowest_form_eV": {"r²SCAN": 0.57}}], "lowest_route_in_any_direction": {"hops_in_a_repeat": 10, "repeat_A": 4.54, "highest_hop": 1, "migration_barrier_eV": {"r²SCAN": 0.57, "PBEsol": 0.65, "RPBE": 0.55}}}], "at_the_boundary": [{"defect": "Cu in place of Si, with one Si vacancy", "searched": {"PET-MAD": {"starts": 118, "forms": 93, "paths": 180}, "r²SCAN": {"forms": 20, "paths": 14, "further_tops_looked_at": 8}}, "forms": [{"form": "A", "Cu": {"height_A": 0.0, "neighbours_A": {"Si": [2.56, 2.56, 2.59, 2.6, 3.14, 3.14, 3.21, 3.26], "W": [2.61, 2.61, 2.63, 2.63, 2.68, 2.7]}, "next_atom_beyond_those_A": 4.07, "Voronoi_volume_A3": 13.4, "from_the_nearest_Si_site_A": 0.12, "Bader_charge_e": -0.19}, "emptiest_Si_site_before_it_was_emptied": {"height_A": 0.0, "neighbours_A": {"Si": [2.58, 2.58, 2.67, 2.67, 3.21, 3.21, 3.24, 3.24], "W": [2.58, 2.58, 2.64, 2.64, 2.64, 2.64]}, "next_atom_beyond_those_A": 4.07, "Voronoi_volume_A3": 13.5}, "nearest_atom_to_that_site_now_A": 2.43, "Cu_to_that_A": 6.28, "over_the_lowest_form_eV": {"r²SCAN": 0.0}}, {"form": "B", "Cu": {"height_A": 1.89, "neighbours_A": {"Si": [2.4, 2.46, 2.58, 2.6], "W": [2.68, 2.68, 2.72, 2.73, 2.81]}, "next_atom_beyond_those_A": 3.05, "Voronoi_volume_A3": 14.9, "from_the_nearest_Si_site_A": 0.15, "Bader_charge_e": -0.12}, "emptiest_Si_site_before_it_was_emptied": {"height_A": 0.0, "neighbours_A": {"W": [2.6, 2.6, 2.63, 2.63], "Si": [2.62, 2.62, 2.62, 2.62, 2.67, 2.67, 3.2, 3.2, 3.21, 3.21]}, "next_atom_beyond_those_A": 4.07, "Voronoi_volume_A3": 13.6}, "nearest_atom_to_that_site_now_A": 2.47, "Cu_to_that_A": 2.47, "over_the_lowest_form_eV": {"r²SCAN": 1.25}}, {"form": "C", "Cu": {"height_A": 1.99, "neighbours_A": {"Si": [2.53, 2.53, 2.57, 2.57, 3.09, 3.16, 3.18, 3.18], "W": [2.64, 2.64, 2.66, 2.66, 2.74]}, "next_atom_beyond_those_A": 3.91, "Voronoi_volume_A3": 14.5, "from_the_nearest_Si_site_A": 0.09, "Bader_charge_e": -0.28}, "emptiest_Si_site_before_it_was_emptied": {"height_A": 0.0, "neighbours_A": {"Si": [2.58, 2.58, 2.67, 2.67, 3.21, 3.21, 3.24, 3.24], "W": [2.58, 2.58, 2.64, 2.64, 2.64, 2.64]}, "next_atom_beyond_those_A": 4.07, "Voronoi_volume_A3": 13.5}, "nearest_atom_to_that_site_now_A": 2.44, "Cu_to_that_A": 2.5, "over_the_lowest_form_eV": {"r²SCAN": 1.42}}, {"form": "D", "Cu": {"height_A": 0.15, "neighbours_A": {"Si": [2.51, 2.55, 2.57, 2.74, 2.85, 2.87, 2.9], "W": [2.61, 2.62, 2.76, 2.77]}, "next_atom_beyond_those_A": 3.24, "Voronoi_volume_A3": 15.0, "from_the_nearest_Si_site_A": 0.25, "Bader_charge_e": -0.08}, "emptiest_Si_site_before_it_was_emptied": {"height_A": 2.03, "neighbours_A": {"Si": [2.59, 2.62, 2.62, 2.63, 2.63, 3.21, 3.21, 3.22, 3.24], "W": [2.61, 2.61, 2.62, 2.62, 2.62]}, "next_atom_beyond_those_A": 4.05, "Voronoi_volume_A3": 13.5}, "nearest_atom_to_that_site_now_A": 2.38, "Cu_to_that_A": 2.38, "over_the_lowest_form_eV": {"r²SCAN": 1.43}}, {"form": "E", "Cu": {"height_A": 0.02, "neighbours_A": {"Si": [2.49, 2.49, 2.55, 2.55, 2.74, 2.74, 3.09, 3.19, 3.19], "W": [2.65, 2.65, 2.68, 2.69]}, "next_atom_beyond_those_A": 3.86, "Voronoi_volume_A3": 13.5, "from_the_nearest_Si_site_A": 0.13, "Bader_charge_e": -0.17}, "emptiest_Si_site_before_it_was_emptied": {"height_A": 2.03, "neighbours_A": {"Si": [2.58, 2.62, 2.62, 2.63, 2.63, 3.2, 3.21, 3.21, 3.21], "W": [2.61, 2.61, 2.61, 2.62, 2.62]}, "next_atom_beyond_those_A": 4.06, "Voronoi_volume_A3": 13.5}, "nearest_atom_to_that_site_now_A": 2.38, "Cu_to_that_A": 3.09, "over_the_lowest_form_eV": {"r²SCAN": 1.71}}, {"form": "F", "Cu": {"height_A": 0.07, "neighbours_A": {"Si": [2.55, 2.68, 2.68, 3.16, 3.22, 3.22, 3.24], "W": [2.61, 2.61, 2.63, 2.64, 2.69, 2.69]}, "next_atom_beyond_those_A": 3.97, "Voronoi_volume_A3": 15.1, "from_the_nearest_Si_site_A": 0.07, "Bader_charge_e": -0.31}, "emptiest_Si_site_before_it_was_emptied": {"height_A": 2.03, "neighbours_A": {"Si": [2.58, 2.62, 2.62, 2.63, 2.63, 3.2, 3.21, 3.21, 3.21], "W": [2.61, 2.61, 2.61, 2.62, 2.62]}, "next_atom_beyond_those_A": 4.06, "Voronoi_volume_A3": 13.5}, "nearest_atom_to_that_site_now_A": 2.45, "Cu_to_that_A": 2.55, "over_the_lowest_form_eV": {"r²SCAN": 1.75}}], "main_hops": [{"hop": 1, "between_forms": ["D", "B"], "atoms_that_move_A": [["Cu", 2.23]], "Cu_at_the_top": {"height_A": 1.1, "neighbours_A": {"Si": [2.37, 2.4, 2.58, 2.77], "W": [2.48, 2.49]}, "next_atom_beyond_those_A": 3.08, "Voronoi_volume_A3": 16.4, "Bader_charge_e": -0.1}, "top_over_its_two_ends_eV": {"r²SCAN": [0.37, 0.54]}, "top_over_the_lowest_form_eV": {"r²SCAN": 1.79}}, {"hop": 2, "between_forms": ["E", "D"], "atoms_that_move_A": [["Si", 2.23]], "Si_at_the_top": {"height_A": 1.88, "neighbours_A": {"Cu": [2.34], "W": [2.39, 2.41], "Si": [2.46]}, "next_atom_beyond_those_A": 2.76, "Voronoi_volume_A3": 16.3, "Bader_charge_e": 0.1}, "top_over_its_two_ends_eV": {"r²SCAN": [0.23, 0.51]}, "top_over_the_lowest_form_eV": {"r²SCAN": 1.94}}, {"hop": 3, "between_forms": ["F", "C"], "atoms_that_move_A": [["Cu", 2.46]], "Cu_at_the_top": {"height_A": 0.98, "neighbours_A": {"W": [2.42, 2.42, 2.44, 2.44]}, "next_atom_beyond_those_A": 3.01, "Voronoi_volume_A3": 17.6, "Bader_charge_e": -0.31}, "top_over_its_two_ends_eV": {"r²SCAN": [1.39, 1.72]}, "top_over_the_lowest_form_eV": {"r²SCAN": 3.14}}], "lowest_route_along_[010]": {"hops_in_a_repeat": 6, "repeat_A": {"[010]": 3.21, "[-301]": 0.0}, "highest_hop": 2, "migration_barrier_eV": {"r²SCAN": 1.94, "PBEsol": 1.78, "RPBE": 1.71}}, "lowest_route_along_[-301]": {"hops_in_a_repeat": 16, "repeat_A": {"[010]": 1.61, "[-301]": 6.2}, "highest_hop": 3, "migration_barrier_eV": {"r²SCAN": 3.14, "PBEsol": 2.95, "RPBE": 2.76}}}], "result": {"in the perfect crystal": {"migration_barrier_eV": {"r²SCAN": 0.57, "PBEsol": 0.65, "RPBE": 0.55}}, "along [010]": {"migration_barrier_eV": {"r²SCAN": 1.94, "PBEsol": 1.78, "RPBE": 1.71}}, "along [-301]": {"migration_barrier_eV": {"r²SCAN": 3.14, "PBEsol": 2.95, "RPBE": 2.76}}, "segregation_energy_eV_negative_if_bound": {"r²SCAN": -2.46, "PBEsol": -2.24, "RPBE": -2.05}, "easiest_top_over_the_lowest_state_in_the_perfect_crystal_eV": {"r²SCAN": -0.52, "PBEsol": -0.46, "RPBE": -0.35}, "easiest_direction_less_the_perfect_crystal_eV": {"r²SCAN": 1.37, "PBEsol": 1.14, "RPBE": 1.16}, "agreement": "The methods agree on the sign. In r²SCAN, PBEsol and RPBE the migration barrier is higher along the boundary. They span 0.23 eV, or 17% of the largest.", "with_the_segregation_energy_counted": {"about": "That difference plus the segregation energy is the change in the activation energy of the flux that this defect carries, while it's dilute and in equilibrium with the perfect crystal. A strongly bound one soon fills its sites, and then gains less. Another defect may carry more.", "easiest_direction_less_the_perfect_crystal_eV": {"r²SCAN": -1.09, "PBEsol": -1.11, "RPBE": -0.9}, "agreement": "The methods agree on the sign. In r²SCAN, PBEsol and RPBE that flux has a lower activation energy along the boundary. They span 0.21 eV, or 19% of the largest."}, "log10_rates": {"about": "The common logarithm of (kT/h) exp(−E/kT), per second, with that migration barrier as E. The prefactor is assumed, and entropies and correlation are left out, so it may be off by a few powers of ten. It's for a defect that is already there.", "at_100_C": {"easiest direction": {"r²SCAN": -13.3, "PBEsol": -11.2, "RPBE": -10.2, "spread": 3.1}, "perfect crystal": {"r²SCAN": 5.2, "PBEsol": 4.1, "RPBE": 5.5, "spread": 1.4}}, "at_400_C": {"easiest direction": {"r²SCAN": -1.4, "PBEsol": -0.2, "RPBE": 0.3, "spread": 1.7}, "perfect crystal": {"r²SCAN": 8.9, "PBEsol": 8.3, "RPBE": 9.0, "spread": 0.7}}}}, "structures": {"of": "Cu in place of Si, with one Si vacancy, at the boundary, relaxed in r²SCAN", "cell_A": [[8.029, -6.1993, 0.0], [8.029, 6.1993, 0.0], [0.0, 0.0, 28.3494]], "boundary_at_z_A": 14.17, "symbols": "W W W W W Si Si Si Si Si Si Si Si Si Si W W W W W W W W W W W W W W W W W W W W W W W W W W W W W W W W W W W W W W W W W W W W W W W W W W W W W W W W W W W W W W W W W Si Si Si Si Si Si Si Si Si Si Si Si Si Si Si Si Si Si Si Si Si Si Si Si Si Si Si Si Si Si Si Si Si Si Si Si Si Si Si Si Si Si Si Si Si Si Si Si Si Si Si Si Si Si Si Si Si Si Si Si Si Si Si Si Si Si Si Si Si Si Si Si Si Si Si Si Si Si Si Si Si Si Si Si Si Si Si Si Si Si Si Si Si Si Si Si Si Si Si Si Si Si Si Si Si Si Si Si Si Si Si Si Si Si Si Si Si Si Si Si Si Si Si Si Si Si Si Si Cu", "lowest_form_A": [[1.61, 2.52, 0.0], [4.82, 2.52, 0.0], [8.03, 2.52, 0.0], [11.24, 2.52, 0.0], [14.45, 2.52, 0.0], [0.0, 0.5, 0.0], [0.0, 4.56, 0.0], [3.21, 0.5, 0.0], [3.21, 4.56, 0.0], [6.42, 0.5, 0.0], [6.42, 4.56, 0.0], [9.64, 0.5, 0.0], [9.64, 4.56, 0.0], [12.85, 0.5, 0.0], [12.85, 4.56, 0.0], [1.61, 0.03, 2.04], [0.0, 3.75, 4.06], [0.0, 1.25, 6.09], [1.6, 4.96, 8.12], [1.6, 2.48, 10.14], [-0.02, 6.2, 12.14], [-0.03, 3.69, 14.18], [-0.02, 6.2, 16.21], [1.6, 2.48, 18.21], [1.6, 4.96, 20.23], [0.0, 1.25, 22.26], [0.0, 3.75, 24.29], [1.6, 0.03, 26.3], [4.82, 0.03, 2.04], [3.21, 3.75, 4.06], [3.21, 1.25, 6.09], [4.82, 4.96, 8.11], [4.81, 2.47, 10.13], [3.22, 6.2, 12.17], [3.23, 3.67, 14.18], [3.22, 6.2, 16.18], [4.81, 2.47, 18.22], [4.82, 4.96, 20.24], [3.21, 1.25, 22.26], [3.21, 3.75, 24.29], [4.82, 0.03, 26.3], [8.03, 0.03, 2.04], [6.42, 3.75, 4.06], [6.42, 1.25, 6.09], [8.03, 4.96, 8.11], [8.03, 2.48, 10.14], [6.39, 6.2, 12.14], [6.41, 3.67, 14.18], [6.39, 6.2, 16.22], [8.03, 2.48, 18.21], [8.03, 4.96, 20.24], [6.42, 1.25, 22.26], [6.42, 3.75, 24.29], [8.03, 0.03, 26.3], [11.24, 0.03, 2.04], [9.64, 3.75, 4.06], [9.64, 1.25, 6.09], [11.24, 4.96, 8.11], [11.24, 2.46, 10.13], [9.67, 6.2, 12.13], [9.66, 3.69, 14.18], [9.67, 6.2, 16.22], [11.24, 2.46, 18.22], [11.24, 4.96, 20.24], [9.63, 1.25, 22.26], [9.64, 3.75, 24.29], [11.24, 0.03, 26.3], [14.45, 0.03, 2.04], [12.85, 3.75, 4.06], [12.85, 1.25, 6.09], [14.45, 4.96, 8.11], [14.46, 2.47, 10.13], [12.85, 6.19, 12.16], [12.85, 3.72, 14.18], [12.85, 6.19, 16.19], [14.46, 2.48, 18.22], [14.45, 4.96, 20.24], [12.85, 1.25, 22.26], [12.85, 3.75, 24.29], [14.45, 0.03, 26.3], [1.61, 4.17, 2.03], [0.0, 2.09, 2.03], [1.61, 5.8, 4.06], [1.61, 1.69, 4.08], [1.6, 3.32, 6.08], [0.0, 5.4, 6.1], [1.6, 0.82, 8.12], [0.0, 2.9, 8.13], [0.0, 4.53, 10.14], [0.0, 0.41, 10.16], [1.6, 4.17, 12.22], [0.0, 2.0, 12.21], [1.59, 1.68, 14.18], [0.01, 2.0, 16.14], [1.6, 4.17, 16.13], [0.0, 0.41, 18.19], [0.0, 4.53, 18.21], [0.0, 2.9, 20.22], [1.6, 0.82, 20.24], [0.0, 5.4, 22.25], [1.6, 3.32, 22.27], [1.61, 1.69, 24.28], [1.61, 5.8, 24.29], [0.0, 2.09, 26.32], [1.61, 4.17, 26.32], [4.82, 4.17, 2.03], [3.21, 2.09, 2.03], [4.82, 5.8, 4.06], [4.82, 1.69, 4.08], [4.82, 3.31, 6.08], [3.21, 5.39, 6.1], [4.81, 0.82, 8.11], [3.21, 2.9, 8.13], [3.21, 4.54, 10.14], [3.2, 0.41, 10.16], [4.82, 4.12, 12.16], [3.21, 2.05, 12.18], [4.86, 5.7, 14.18], [4.83, 1.69, 14.18], [3.21, 2.05, 16.17], [4.82, 4.12, 16.19], [3.2, 0.41, 18.19], [3.21, 4.54, 18.21], [3.21, 2.9, 20.22], [4.81, 0.82, 20.24], [3.21, 5.39, 22.25], [4.82, 3.31, 22.27], [4.82, 1.69, 24.27], [4.82, 5.8, 24.29], [3.21, 2.09, 26.32], [4.82, 4.17, 26.32], [8.03, 4.17, 2.03], [6.42, 2.09, 2.03], [8.03, 5.8, 4.06], [8.03, 1.69, 4.08], [8.03, 3.32, 6.08], [6.42, 5.39, 6.1], [8.03, 0.83, 8.12], [6.42, 2.9, 8.13], [6.43, 4.54, 10.15], [6.42, 0.42, 10.15], [6.44, 2.06, 12.17], [8.03, 4.22, 12.26], [8.06, 1.69, 14.18], [6.43, 2.06, 16.18], [8.03, 4.22, 16.09], [6.42, 0.42, 18.2], [6.43, 4.54, 18.2], [6.42, 2.9, 20.22], [8.03, 0.83, 20.23], [6.42, 5.39, 22.25], [8.03, 3.32, 22.27], [8.03, 1.69, 24.27], [8.03, 5.8, 24.29], [6.42, 2.09, 26.32], [8.03, 4.17, 26.32], [11.24, 4.17, 2.03], [9.64, 2.09, 2.03], [11.24, 5.8, 4.06], [11.24, 1.69, 4.08], [11.24, 3.31, 6.08], [9.64, 5.39, 6.1], [11.24, 0.82, 8.11], [9.64, 2.9, 8.13], [9.63, 4.53, 10.15], [9.64, 0.41, 10.16], [11.23, 4.13, 12.16], [9.62, 2.05, 12.19], [11.22, 5.72, 14.18], [11.19, 1.7, 14.18], [9.62, 2.05, 16.16], [11.23, 4.13, 16.2], [9.64, 0.41, 18.18], [9.63, 4.53, 18.2], [9.64, 2.9, 20.22], [11.24, 0.82, 20.24], [9.64, 5.39, 22.25], [11.24, 3.31, 22.27], [11.24, 1.69, 24.27], [11.24, 5.8, 24.29], [9.64, 2.09, 26.32], [11.24, 4.17, 26.32], [14.45, 4.17, 2.03], [12.85, 2.09, 2.03], [14.45, 5.8, 4.06], [14.45, 1.69, 4.08], [14.45, 3.31, 6.08], [12.85, 5.39, 6.1], [14.45, 0.82, 8.11], [12.85, 2.9, 8.13], [12.85, 4.53, 10.13], [12.86, 0.41, 10.17], [14.46, 4.12, 12.16], [12.84, 2.05, 12.18], [14.45, 5.73, 14.18], [14.48, 1.68, 14.18], [12.84, 2.05, 16.17], [14.46, 4.12, 16.19], [12.86, 0.41, 18.18], [12.85, 4.53, 18.22], [12.85, 2.9, 20.22], [14.45, 0.82, 20.24], [12.84, 5.39, 22.25], [14.45, 3.31, 22.27], [14.45, 1.69, 24.27], [14.45, 5.8, 24.29], [12.85, 2.09, 26.32], [14.45, 4.17, 26.32], [1.6, 5.82, 14.18]], "top_of_the_easiest_route_A": [[1.61, 2.52, 0.0], [4.82, 2.52, 0.0], [8.03, 2.52, 0.0], [11.24, 2.52, 0.0], [14.45, 2.52, 0.0], [0.0, 0.5, 0.0], [0.0, 4.56, 0.0], [3.21, 0.5, 0.0], [3.21, 4.56, 0.0], [6.42, 0.5, 0.0], [6.42, 4.56, 0.0], [9.64, 0.5, 0.0], [9.64, 4.56, 0.0], [12.85, 0.5, 0.0], [12.85, 4.56, 0.0], [1.61, 0.03, 2.04], [0.0, 3.75, 4.05], [0.0, 1.25, 6.07], [1.6, 4.97, 8.09], [1.63, 2.45, 10.06], [-0.06, 6.27, 12.15], [-0.08, 3.83, 14.26], [0.01, 6.21, 16.23], [1.61, 2.47, 18.23], [1.61, 4.97, 20.26], [-0.0, 1.26, 22.27], [-0.0, 3.75, 24.3], [1.6, 0.03, 26.31], [4.82, 0.03, 2.04], [3.21, 3.75, 4.05], [3.22, 1.25, 6.07], [4.81, 4.96, 8.1], [4.82, 2.47, 10.12], [3.26, 6.28, 12.15], [3.27, 3.78, 14.2], [3.21, 6.21, 16.22], [4.82, 2.48, 18.22], [4.82, 4.97, 20.25], [3.21, 1.26, 22.27], [3.21, 3.75, 24.3], [4.81, 0.03, 26.31], [8.03, 0.03, 2.04], [6.43, 3.75, 4.05], [6.43, 1.25, 6.08], [8.03, 4.97, 8.11], [8.04, 2.48, 10.11], [6.38, 6.14, 12.15], [6.43, 3.72, 14.18], [6.43, 6.19, 16.2], [8.03, 2.48, 18.23], [8.03, 4.97, 20.25], [6.42, 1.26, 22.27], [6.42, 3.75, 24.3], [8.02, 0.03, 26.31], [11.24, 0.03, 2.04], [9.64, 3.75, 4.05], [9.64, 1.26, 6.07], [11.24, 4.96, 8.1], [11.23, 2.48, 10.12], [9.65, 6.14, 12.19], [9.63, 3.7, 14.18], [9.64, 6.15, 16.18], [11.24, 2.48, 18.23], [11.24, 4.97, 20.25], [9.63, 1.26, 22.27], [9.63, 3.75, 24.3], [11.24, 0.03, 26.31], [14.46, 0.03, 2.04], [12.85, 3.75, 4.05], [12.85, 1.25, 6.07], [14.46, 4.97, 8.1], [14.42, 2.48, 10.09], [12.83, 6.2, 12.15], [12.84, 3.73, 14.18], [12.85, 6.2, 16.2], [14.45, 2.48, 18.23], [14.45, 4.97, 20.25], [12.84, 1.26, 22.27], [12.84, 3.75, 24.3], [14.45, 0.03, 26.31], [1.61, 4.17, 2.03], [0.0, 2.09, 2.03], [1.61, 5.8, 4.06], [1.61, 1.68, 4.07], [1.61, 3.31, 6.08], [0.0, 5.39, 6.1], [1.6, 0.81, 8.1], [-0.0, 2.9, 8.12], [0.06, 4.5, 10.19], [-0.02, 0.47, 10.23], [0.88, 2.8, 12.3], [1.62, 5.67, 14.06], [0.02, 2.06, 16.16], [1.61, 4.13, 16.17], [0.0, 0.42, 18.2], [0.01, 4.54, 18.23], [0.0, 2.91, 20.23], [1.6, 0.83, 20.24], [-0.0, 5.4, 22.26], [1.6, 3.32, 22.28], [1.6, 1.69, 24.28], [1.6, 5.8, 24.3], [-0.0, 2.1, 26.32], [1.6, 4.18, 26.32], [4.82, 4.17, 2.03], [3.21, 2.09, 2.03], [4.82, 5.8, 4.06], [4.82, 1.68, 4.07], [4.82, 3.32, 6.07], [3.21, 5.39, 6.1], [4.82, 0.82, 8.1], [3.23, 2.91, 8.11], [3.15, 4.52, 10.18], [3.2, 0.41, 10.15], [4.78, 4.16, 12.13], [3.23, 2.1, 12.17], [4.81, 5.74, 14.18], [4.81, 1.71, 14.17], [3.17, 2.06, 16.15], [4.8, 4.12, 16.19], [3.21, 0.42, 18.2], [3.21, 4.54, 18.22], [3.21, 2.91, 20.23], [4.81, 0.83, 20.25], [3.21, 5.4, 22.26], [4.82, 3.32, 22.28], [4.82, 1.69, 24.28], [4.82, 5.8, 24.3], [3.21, 2.1, 26.32], [4.82, 4.18, 26.32], [8.03, 4.17, 2.03], [6.43, 2.09, 2.03], [8.03, 5.8, 4.06], [8.03, 1.68, 4.07], [8.03, 3.32, 6.08], [6.42, 5.39, 6.1], [8.04, 0.82, 8.11], [6.42, 2.9, 8.12], [6.42, 4.54, 10.13], [6.43, 0.42, 10.13], [8.02, 4.13, 12.16], [6.43, 2.06, 12.15], [7.98, 5.8, 14.15], [8.03, 1.68, 14.18], [6.43, 2.06, 16.19], [8.02, 4.12, 16.18], [6.43, 0.42, 18.21], [6.42, 4.54, 18.22], [6.42, 2.9, 20.23], [8.03, 0.83, 20.25], [6.42, 5.4, 22.26], [8.03, 3.32, 22.28], [8.03, 1.69, 24.28], [8.03, 5.8, 24.3], [6.42, 2.1, 26.32], [8.03, 4.18, 26.32], [11.24, 4.17, 2.03], [9.64, 2.09, 2.03], [11.24, 5.8, 4.06], [11.24, 1.68, 4.07], [11.24, 3.31, 6.08], [9.64, 5.39, 6.1], [11.23, 0.82, 8.11], [9.64, 2.9, 8.12], [9.63, 4.55, 10.13], [9.63, 0.38, 10.18], [11.24, 4.13, 12.15], [9.64, 2.06, 12.16], [11.28, 5.75, 14.18], [11.24, 1.68, 14.16], [9.64, 2.04, 16.18], [11.25, 4.12, 16.19], [9.64, 0.42, 18.21], [9.63, 4.54, 18.22], [9.64, 2.91, 20.23], [11.24, 0.83, 20.25], [9.63, 5.4, 22.26], [11.24, 3.32, 22.28], [11.24, 1.69, 24.28], [11.24, 5.8, 24.3], [9.63, 2.1, 26.32], [11.24, 4.18, 26.32], [14.46, 4.17, 2.03], [12.85, 2.09, 2.03], [14.46, 5.8, 4.06], [14.45, 1.68, 4.07], [14.45, 3.31, 6.08], [12.85, 5.39, 6.1], [14.46, 0.82, 8.11], [12.86, 2.89, 8.13], [12.85, 4.54, 10.13], [12.85, 0.42, 10.13], [14.51, 4.11, 12.16], [12.9, 2.06, 12.15], [14.44, 5.76, 14.18], [14.53, 1.72, 14.1], [12.86, 2.04, 16.16], [14.44, 4.14, 16.22], [12.84, 0.42, 18.21], [12.84, 4.54, 18.23], [12.85, 2.9, 20.23], [14.45, 0.83, 20.25], [12.84, 5.4, 22.26], [14.45, 3.32, 22.28], [14.45, 1.69, 24.28], [14.45, 5.8, 24.3], [12.84, 2.1, 26.32], [14.45, 4.18, 26.32], [1.59, 1.69, 14.22]]}, "run_times": ["search for forms and paths on the learned potential PET-MAD (209 atoms): 1,737 s on 16 vCPUs (AMD EPYC).", "r²SCAN relaxations of forms, paths and saddles in the DFT code, 11 runs (209 atoms): 14 to 116 s each on one H100.", "force constants on the learned potential PET-MAD, from which DFT's optimiser starts, 10 runs (209 atoms): 49 to 389 s each on 8 vCPUs (AMD EPYC, Intel Xeon).", "search for forms and paths on the learned potential PET-MAD, 11 runs (80 to 209 atoms): 2 to 404 s each on 8 vCPUs (AMD EPYC, Intel Xeon).", "r²SCAN single point, with a search for lower electronic states, in the DFT code, 12 runs (209 to 432 atoms): 38 to 92 s each on one H100.", "PBEsol stresses of the perfect crystal, for its lattice, in the DFT code (3 atoms): 22 s on 16 vCPUs (AMD EPYC).", "PBEsol single point, with a search for lower electronic states, in the DFT code, 6 runs (209 to 432 atoms): 23 to 37 s each on one H100.", "RPBE stresses of the perfect crystal, for its lattice, in the DFT code (3 atoms): 25 s on 16 vCPUs (AMD EPYC).", "RPBE single point, with a search for lower electronic states, in the DFT code, 6 runs (209 to 432 atoms): 22 to 37 s each on one H100.", "r²SCAN relaxations of forms, paths and saddles in the DFT code, 6 runs (80 atoms): 105 to 550 s each on 8 vCPUs (AMD EPYC, AMD EPYC 9755, Intel Xeon).", "r²SCAN single point, with a search for lower electronic states, in the DFT code, 7 runs (80 to 81 atoms): 262 to 626 s each on 8 vCPUs (AMD EPYC, AMD EPYC 9755, Intel Xeon).", "PBEsol single point, with a search for lower electronic states, in the DFT code, 5 runs (80 to 81 atoms): 102 to 289 s each on 8 vCPUs (AMD EPYC, AMD EPYC 9755, Intel Xeon Platinum 8488C).", "RPBE single point, with a search for lower electronic states, in the DFT code, 5 runs (80 to 81 atoms): 152 to 335 s each on 8 vCPUs (AMD EPYC 9755, Intel Xeon 6975P-C, Intel Xeon Platinum 8259CL).", "r²SCAN relaxation (80 atoms): 77 s on 8 vCPUs (AMD EPYC 9755).", "r²SCAN relaxation (431 atoms): 18 s on one H100."]}